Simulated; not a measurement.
{"series": "Ordered monolayers: R–SH → RS* + ½ H₂; bare Ru(10-10); 3.49 molecules per nm²", "what_changes": "the tail", "about": "These values are gathered from the members' own records, and the series may have further members that aren't given here. A pair of members is compared in the methods that have both. The methods disagree on it if two put it in opposite orders, each by more than any stated margin, and it's otherwise too close to tell if one is within that margin. Signs are counted likewise. A percentage is null where the mean size is within the margin. Agreement between methods doesn't show that they're right.", "quantities": [{"quantity": "the energy of the equation, per molecule, in eV", "methods_and_checks": ["Plane-wave PAW DFT in VASP 6.6.1, at 0 K with no vibrations. rev-vdW-DF2 relaxed the structures, and r²SCAN+rVV10, optB88-vdW and BEEF-vdW are single points on those. These calculations missed our marks against measured monolayers, as their changes of work function are off by 69 to 87%, mostly too negative, and their energies are unchecked. A second, harder search of 55 random layers found a packing over 0.1 eV lower for 3 of them, by up to 0.3 eV (16%). It moved their changes of work function, which depend strongly on the packing, by about 0.14 eV (12%) on average, and by up to 1.6 eV."], "members": [{"member": "R = butyl", "rev-vdW-DF2": -2.67, "r²SCAN+rVV10": -2.81, "optB88-vdW": -2.74, "BEEF-vdW": -2.23}, {"member": "R = phenyl", "note": "A ring has leant over, and binds the metal through its own carbons, so its values are unlike an upright layer's, which in BEEF-vdW is often the lower.", "rev-vdW-DF2": -3.25, "r²SCAN+rVV10": -3.47, "optB88-vdW": -3.12, "BEEF-vdW": -2.33}, {"member": "R = octyl", "rev-vdW-DF2": -2.99, "r²SCAN+rVV10": -3.15, "optB88-vdW": -3.2, "BEEF-vdW": -2.43}, {"member": "R = 1H,1H,2H,2H-perfluorodecyl", "note": "optB88-vdW gave no energy, since one of its runs didn't converge or stopped.", "rev-vdW-DF2": -3.02, "r²SCAN+rVV10": -3.36, "BEEF-vdW": -2.81}, {"member": "R = dodecyl", "rev-vdW-DF2": -3.3, "r²SCAN+rVV10": -3.48, "optB88-vdW": -3.6, "BEEF-vdW": -2.67}, {"member": "R = octadecyl", "note": "optB88-vdW gave no energy, since one of its runs didn't converge or stopped.", "rev-vdW-DF2": -3.81, "r²SCAN+rVV10": -3.97, "BEEF-vdW": -3.1}], "agreement": {"margin": 0.1, "all methods": {"on_each_member's_sign": {"agree": 6, "disagree": 0}, "on_each_pair's_order": {"agree": 9, "disagree": 2, "too_close_to_tell": 4}}, "r²SCAN+rVV10 against rev-vdW-DF2": {"on_each_member's_sign": {"agree": 6, "disagree": 0}, "on_each_pair's_order": {"agree": 13, "disagree": 0, "too_close_to_tell": 2}, "mean_difference": -0.2, "mean_absolute_difference_as_percent_of_the_mean_size": 6.3, "mean_absolute_difference_in_changes_between_members_as_percent_of_their_mean_size": 17.5}, "BEEF-vdW against rev-vdW-DF2": {"on_each_member's_sign": {"agree": 6, "disagree": 0}, "on_each_pair's_order": {"agree": 9, "disagree": 2, "too_close_to_tell": 4}, "mean_difference": 0.578, "mean_absolute_difference_as_percent_of_the_mean_size": 18.2, "mean_absolute_difference_in_changes_between_members_as_percent_of_their_mean_size": 64.6}, "optB88-vdW against rev-vdW-DF2": {"on_each_member's_sign": {"agree": 4, "disagree": 0}, "on_each_pair's_order": {"agree": 4, "disagree": 0, "too_close_to_tell": 2}, "mean_difference": -0.113, "mean_absolute_difference_as_percent_of_the_mean_size": 5.8, "mean_absolute_difference_in_changes_between_members_as_percent_of_their_mean_size": 66.5}}}, {"quantity": "the change of work function, in eV", "methods_and_checks": ["Plane-wave PAW DFT in VASP 6.6.1, at 0 K with no vibrations. rev-vdW-DF2 relaxed the structures, and r²SCAN+rVV10, optB88-vdW and BEEF-vdW are single points on those. These calculations missed our marks against measured monolayers, as their changes of work function are off by 69 to 87%, mostly too negative, and their energies are unchecked. A second, harder search of 55 random layers found a packing over 0.1 eV lower for 3 of them, by up to 0.3 eV (16%). It moved their changes of work function, which depend strongly on the packing, by about 0.14 eV (12%) on average, and by up to 1.6 eV."], "members": [{"member": "R = butyl", "rev-vdW-DF2": -0.93, "r²SCAN+rVV10": -0.85, "optB88-vdW": -0.9, "BEEF-vdW": -0.76}, {"member": "R = phenyl", "note": "A ring has leant over, and binds the metal through its own carbons, so its values are unlike an upright layer's, which in BEEF-vdW is often the lower.", "rev-vdW-DF2": -1.3, "r²SCAN+rVV10": -1.24, "optB88-vdW": -1.28, "BEEF-vdW": -1.13}, {"member": "R = octyl", "rev-vdW-DF2": -0.92, "r²SCAN+rVV10": -0.84, "optB88-vdW": -0.89, "BEEF-vdW": -0.76}, {"member": "R = 1H,1H,2H,2H-perfluorodecyl", "note": "optB88-vdW gave no energy, since one of its runs didn't converge or stopped.", "rev-vdW-DF2": 0.34, "r²SCAN+rVV10": 0.38, "BEEF-vdW": 0.5}, {"member": "R = dodecyl", "rev-vdW-DF2": -1.41, "r²SCAN+rVV10": -1.37, "optB88-vdW": -1.38, "BEEF-vdW": -1.26}, {"member": "R = octadecyl", "note": "optB88-vdW gave no energy, since one of its runs didn't converge or stopped.", "rev-vdW-DF2": -1.45, "r²SCAN+rVV10": -1.41, "BEEF-vdW": -1.3}], "agreement": {"margin": 0.3, "all methods": {"on_each_member's_sign": {"agree": 6, "disagree": 0}, "on_each_pair's_order": {"agree": 11, "disagree": 0, "too_close_to_tell": 4}}, "r²SCAN+rVV10 against rev-vdW-DF2": {"on_each_member's_sign": {"agree": 6, "disagree": 0}, "on_each_pair's_order": {"agree": 11, "disagree": 0, "too_close_to_tell": 4}, "mean_difference": 0.0567, "mean_absolute_difference_as_percent_of_the_mean_size": 5.4, "mean_absolute_difference_in_changes_between_members_as_percent_of_their_mean_size": 3.2}, "BEEF-vdW against rev-vdW-DF2": {"on_each_member's_sign": {"agree": 6, "disagree": 0}, "on_each_pair's_order": {"agree": 11, "disagree": 0, "too_close_to_tell": 4}, "mean_difference": 0.16, "mean_absolute_difference_as_percent_of_the_mean_size": 15.1, "mean_absolute_difference_in_changes_between_members_as_percent_of_their_mean_size": 1.5}, "optB88-vdW against rev-vdW-DF2": {"on_each_member's_sign": {"agree": 4, "disagree": 0}, "on_each_pair's_order": {"agree": 4, "disagree": 0, "too_close_to_tell": 2}, "mean_difference": 0.0275, "mean_absolute_difference_as_percent_of_the_mean_size": 2.4, "mean_absolute_difference_in_changes_between_members_as_percent_of_their_mean_size": 1.6}}}]}